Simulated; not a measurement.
{"formula": "BaZrSi2O7", "space_group": "P2_1/c", "property": "orbital make-up of the electronic states", "method": {"name": "r²SCAN, with Löwdin's projections of the states", "program": "our DFT code", "known_error": "In our tests on 61 crystals, our DFT code and VASP agreed within 0.05 eV on a centre and 1 point on a share nine times in ten, but another choice of orbitals often changes a share by 10 to 60% of itself, and typically moves a centre by 0.1 eV, or by 0.3 for an early metal's d and 0.7 for a metal's p."}, "notes": ["Our DFT code projects the states on free atoms' orbitals, made orthogonal by Löwdin's method, and our own script averages over energy, so counts and shares are approximate.", "A shell's centre is the mean energy of the middle 80% of its filled states, over all its element's atoms, and its marks are the means around their 10% and 90% points. Its count includes its share of the bonds, so a formally empty shell has one too.", "What a shell has below the lowest energy that is counted, as in the 2s bands of N, O and F, is left out, so its count can be short.", "Energies are from the valence-band top, and states are counted down to −12 eV, or −17 for Ba 5p. A shell may have gaps between its marks, so its centre is a mean and needn't be a level. Weight in a distant band can pull a mark far out, and the centre too.", "The shares of the highest filled and the lowest empty state are means over any states that are degenerate with them. Those within 0.3 eV can differ, since a flatter band nearby can outweigh that state.", "The rest of the states lies in shells that aren't named, such as most elements' outer s, or in no orbital, as between the atoms. Most metals' empty p shells aren't projected on, so their neighbours' counts and shares take in part of that weight.", "The empty d shell of Ba is projected on for the shares, and not for the counts.", "The d shell of Ba is wide enough to take in part of the neighbours' states, so its weight in the filled states can be too high.", "These states are calculated without spin–orbit coupling, which would split Ba 5p.", "The remaining notes are on the crystal's structure and ground state.", "The gap in r²SCAN is typically 20 to 30% too narrow, by our tests."], "values": {"filled_shells": {"Ba 5p": {"electrons_per_atom": 5.9, "centre_eV": -10.14, "lower_mark_eV": -10.3, "upper_mark_eV": -9.0}, "Zr 4d": {"electrons_per_atom": 1.7, "centre_eV": -3.15, "lower_mark_eV": -5.3, "upper_mark_eV": -1.2}, "Si 3p": {"electrons_per_atom": 0.9, "centre_eV": -3.88, "lower_mark_eV": -6.0, "upper_mark_eV": -1.7}, "O 2p": {"electrons_per_atom": 5.1, "centre_eV": -2.24, "lower_mark_eV": -5.2, "upper_mark_eV": -0.5}}, "shares_within_0.3_eV_of_the_valence_band_top_percent": {"O 2p": 96, "Zr 4d": 1, "Ba 5d": 1, "the rest": 2}, "shares_within_0.3_eV_of_the_conduction_band_bottom_percent": {"Zr 4d": 78, "O 2p": 10, "Ba 5d": 4, "Si 3p": 3, "the rest": 5}, "shares_of_the_highest_filled_state_percent": {"O 2p": 97, "Ba 5d": 1, "Zr 4d": 1, "the rest": 1}, "shares_of_the_lowest_empty_state_percent": {"Zr 4d": 79, "O 2p": 9, "Ba 5d": 4, "Si 3p": 3, "the rest": 5}}, "structure": {"cell": {"a": 7.942, "b": 8.282, "c": 10.142, "beta": 111.84}, "sites": [["Ba", "4e", 0.2199, 0.0251, 0.1995], ["Zr", "4e", 0.2432, 0.0131, 0.7539], ["Si", "4e", 0.1752, 0.7114, 0.9589], ["Si", "4e", 0.4452, 0.2448, 0.5454], ["O", "4e", 0.0191, 0.6014, 0.8463], ["O", "4e", 0.1443, 0.5996, 0.4082], ["O", "4e", 0.1879, 0.6946, 0.1209], ["O", "4e", 0.3134, 0.2216, 0.8833], ["O", "4e", 0.3441, 0.1358, 0.6258], ["O", "4e", 0.3673, 0.6504, 0.9451], ["O", "4e", 0.4934, 0.5877, 0.3671]], "relaxed_in": "r²SCAN", "starting_structure": "a guess, made by putting other elements into another crystal's structure, and relaxing or resizing it with learned potentials"}, "ground_state": {"method": "r²SCAN", "program": "our DFT code", "energy_above_hull_meV_per_atom": 0, "magnetic_order": "none"}, "notes_on_the_results": {"notes": ["The highest energy at which Ba 5p holds most of the states is −10.04 eV, and the next band begins 2.65 eV above that."]}, "run_times": {"this_property": ["Our DFT code, r²SCAN single point with density of states, 2 runs (44 atoms, 36 k-points, 336-point k-mesh for the density of states): 86 s to 1.9 min each on 16 vCPUs (AMD EPYC).", "Of these, the runs added for the analysis of the shells (methods run: r²SCAN) used 30 vCPU-minutes.", "Of these, the runs added for the analysis of the band edges (methods run: r²SCAN) used 23 vCPU-minutes.", "A calculation may also rest on runs that weren't added for it."]}}